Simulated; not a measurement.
{"series": "Adsorption of N2H4 on wurtzite ZnO(10-10)", "what_changes": "how the surface is ended", "about": "These values are gathered from the members' own records, and the series may have further members that aren't given here. A pair of members is compared in the methods that have both. The methods disagree on it if two put it in opposite orders, each by more than any stated margin, and it's otherwise too close to tell if one is within that margin. Signs are counted likewise. A percentage is null where the mean size is within the margin. Agreement between methods doesn't show that they're right.", "quantities": [{"quantity": "adsorption energy, in eV", "methods_and_checks": ["Plane-wave PAW DFT, with one adsorbate in a periodic slab's cell. A learned potential proposed the poses, r²SCAN+rVV10 relaxed the best, and the other functionals took its lowest structure, which they relaxed again on metals and left as it was elsewhere, so another form may be lower in them. Each value is for the lowest structure found in which the adsorbate stays whole, counted from the clean slab and the free adsorbate, and is negative for binding. A member that reacted in every start, or in effect in its lowest structure, is missing. Reactions weren't searched for and no barrier was calculated, so a member with no remark on a lower product may be only metastable too. Members can also differ in their cell, as each one's coverage shows, and unlike surfaces in their slab's thickness and in how fully they're ended."], "members": [{"member": "bare wurtzite ZnO(10-10)", "note": "0.7 per nm²; N bonded to the surface's Zn at 2.13 Å, hydrogen-bonded", "r²SCAN+rVV10": -1.99, "rev-vdW-DF2": -1.83, "RPBE-D3": -1.91, "HSE06-D3": -1.85, "ωB97M-V": -1.92}, {"member": "fluorinated wurtzite ZnO(10-10), with 11.9 F per nm²", "note": "0.7 per nm²; N bonded to the surface's Zn at 2.03 Å, hydrogen-bonded, with 1 Zn–F bond of the slab opened; counted from a metastable form of the clean slab; its class is unchecked against measurements", "r²SCAN+rVV10": -2.06, "rev-vdW-DF2": -1.69, "RPBE-D3": -1.56, "HSE06-D3": -1.76, "ωB97M-V": -1.92}, {"member": "hydroxylated wurtzite ZnO(10-10), with 3.0 terminal OH, 3.0 bridging OH and 3.0 H₂O per nm²", "note": "0.7 per nm²; hydrogen-bonded; its class is unchecked against measurements", "r²SCAN+rVV10": -0.8, "rev-vdW-DF2": -0.71, "RPBE-D3": -0.71, "HSE06-D3": -0.72, "ωB97M-V": -0.67}], "agreement": {"margin": 0.05, "all methods": {"on_each_member's_sign": {"agree": 3, "disagree": 0}, "on_each_pair's_order": {"agree": 2, "disagree": 1}}, "rev-vdW-DF2 against r²SCAN+rVV10": {"on_each_member's_sign": {"agree": 3, "disagree": 0}, "on_each_pair's_order": {"agree": 2, "disagree": 1}, "mean_difference": 0.207, "mean_absolute_difference_as_percent_of_the_mean_size": 12.8, "mean_absolute_difference_in_changes_between_members_as_percent_of_their_mean_size": 22.2}, "RPBE-D3 against r²SCAN+rVV10": {"on_each_member's_sign": {"agree": 3, "disagree": 0}, "on_each_pair's_order": {"agree": 2, "disagree": 1}, "mean_difference": 0.223, "mean_absolute_difference_as_percent_of_the_mean_size": 13.8, "mean_absolute_difference_in_changes_between_members_as_percent_of_their_mean_size": 33.3}, "HSE06-D3 against r²SCAN+rVV10": {"on_each_member's_sign": {"agree": 3, "disagree": 0}, "on_each_pair's_order": {"agree": 2, "disagree": 1}, "mean_difference": 0.173, "mean_absolute_difference_as_percent_of_the_mean_size": 10.7, "mean_absolute_difference_in_changes_between_members_as_percent_of_their_mean_size": 17.5}, "ωB97M-V against r²SCAN+rVV10": {"on_each_member's_sign": {"agree": 3, "disagree": 0}, "on_each_pair's_order": {"agree": 2, "disagree": 0, "too_close_to_tell": 1}, "mean_difference": 0.113, "mean_absolute_difference_as_percent_of_the_mean_size": 7.0, "mean_absolute_difference_in_changes_between_members_as_percent_of_their_mean_size": 5.6}}}]}